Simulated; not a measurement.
{"formula": "Ag3AsO4", "space_group": "C2/c", "property": "Seebeck coefficient against doping and temperature", "of": {"carriers": "electrons"}, "method": {"name": "Boltzmann equation at a constant relaxation time, on HSE06's bands with spin–orbit coupling, as our own script fitted them to its levels and r²SCAN's", "program": "The DFT code and BoltzTraP2 26.3.1", "known_error": "In our tests on 16 doped crystals with gaps under 1 eV in r²SCAN, it missed 66 measured coefficients by 20 μV/K in the median, and nine in ten by under 70. Our checks add no k-points between the lines that a note describes, so a value can occasionally be off by several times what they show, above all where many bands cross near an edge, as in a supercell."}, "notes": ["Each mass is that of one parabolic band with as many electrons and the same conductivity or Seebeck coefficient.", "The values without an axis are for grains of all orientations side by side. In so low a symmetry the axes are the conductivity's principal ones, which are found anew at each doping and temperature.", "While one sign of carrier conducts, the coefficient depends on how the relaxation time changes with energy, and not on its length. The second set of values has scattering in proportion to the density of states, which in doped crystals missed measurements by more, nearly always falling short, and sometimes had the wrong sign.", "The highest power factor is sought among the dopings of 10¹⁷ to 10²¹ per cm³ that give the coefficient the carriers' own sign, and leave the Fermi level within 0.5 eV of the gap.", "Doping only moves the Fermi level in the static crystal's bands, which is crude at 10²¹ per cm³. Phonon drag and polarons are left out, and whether the crystal can be so doped or so heated isn't calculated.", "The remaining notes are on the crystal's structure and ground state.", "r²SCAN puts Cu's and Ag's filled d levels too high, so such a compound's gap is typically 0.8 to 1.5 eV too narrow, and can close."], "values": {"net_doping_per_cm3": [1e+18, 1e+19, 1e+20, 1e+21], "seebeck_coefficient_microvolt_per_K": {"300 K": [-396, -205, -64, null], "600 K": [-485, -289, -117, null], "900 K": [-537, -341, -158, null]}, "seebeck_coefficient_with_scattering_by_density_of_states_microvolt_per_K": {"300 K": [-353, null, -42, null], "600 K": [-440, -246, -83, null], "900 K": [-490, -295, -118, null]}, "seebeck_coefficient_by_axis_microvolt_per_K": {"best conducting": {"300 K": [-393, null, null, null], "600 K": [-482, -286, -115, null], "900 K": [-534, -338, -155, null]}, "second": {"300 K": [-398, -207, -65, null], "600 K": [-487, -292, -119, null], "900 K": [-539, -343, -160, null]}, "third": {"300 K": [null, -209, -66, null], "600 K": [-489, -293, -120, null], "900 K": [-541, -345, -161, null]}}, "conductivity_over_relaxation_time_1e18_per_ohm_m_s": {"300 K": [0.064, 0.64, 6.1, null], "600 K": [0.063, 0.62, 6.1, null], "900 K": [0.061, 0.61, 6.0, null]}, "conductivity_over_relaxation_time_by_axis_1e18_per_ohm_m_s": {"best conducting": {"300 K": [0.097, 0.96, 8.9, null], "600 K": [0.093, 0.92, 8.7, null], "900 K": [0.089, 0.89, 8.5, null]}, "second": {"300 K": [0.058, 0.58, 5.7, null], "600 K": [0.058, 0.58, 5.7, null], "900 K": [0.057, 0.57, 5.6, null]}, "third": {"300 K": [null, 0.37, 3.8, null], "600 K": [0.037, 0.37, 3.7, null], "900 K": [0.037, 0.37, 3.7, null]}}, "undoped_seebeck_coefficient_microvolt_per_K": {"600 K": -741, "900 K": -554}, "undoped_seebeck_coefficient_with_scattering_by_density_of_states_microvolt_per_K": {"600 K": -1088, "900 K": -737}, "undoped_seebeck_coefficient_by_axis_microvolt_per_K": {"best conducting": {"600 K": -754, "900 K": -557}, "second": {"600 K": -736, "900 K": -551}, "third": {"600 K": -718, "900 K": -550}}, "undoped_conductivity_over_relaxation_time_1e18_per_ohm_m_s": {"600 K": 2.9e-05, "900 K": 0.0034}, "undoped_conductivity_over_relaxation_time_by_axis_1e18_per_ohm_m_s": {"best conducting": {"600 K": 4.3e-05, "900 K": 0.0049}, "second": {"600 K": 2.7e-05, "900 K": 0.0032}, "third": {"600 K": 1.8e-05, "900 K": 0.0021}}, "undoped_carriers_of_each_sign_per_cm3": {"600 K": 390000000000000.0, "900 K": 4.8e+16}, "fermi_level_above_the_conduction_band_bottom_eV": {"300 K": [-0.05, 0.02, 0.16, null], "600 K": [-0.16, -0.04, 0.15, null], "900 K": [-0.29, -0.11, 0.12, null]}, "conductivity_mass_in_electron_masses": {"300 K": [0.44, 0.44, 0.46, null], "600 K": [0.45, 0.45, 0.47, null], "900 K": [0.46, 0.46, 0.47, null]}, "seebeck_mass_in_electron_masses": {"300 K": [0.47, 0.47, 0.47, null], "600 K": [0.47, 0.47, 0.47, null], "900 K": [0.47, 0.47, 0.47, null]}, "highest_power_factor_over_relaxation_time_1e10_W_per_m_K2_s": {"300 K": 3.0, "600 K": 8.4, "900 K": 15}, "doping_at_that_power_factor_per_cm3": {"300 K": 3e+19, "600 K": 8e+19, "900 K": 1e+20}, "seebeck_coefficient_at_that_power_factor_microvolt_per_K": {"300 K": -133, "600 K": -134, "900 K": -134}, "gap_of_these_bands_eV": 1.28}, "structure": {"cell": {"a": 10.14, "b": 4.985, "c": 10.296, "beta": 115.47}, "sites": [["Ag", "4a", 0, 0, 0], ["Ag", "8f", 0.2348, 0.4473, 0.0924], ["As", "4e", 0, 0.5202, 0.25], ["O", "8f", 0.0897, 0.3252, 0.3973], ["O", "8f", 0.1214, 0.2841, 0.7195]], "relaxed_in": "r²SCAN", "starting_structure": "a guess, made by putting other elements into another crystal's structure, and relaxing or resizing it with learned potentials"}, "ground_state": {"method": "r²SCAN", "program": "dft", "energy_above_hull_meV_per_atom": 0, "magnetic_order": "none"}, "notes_on_the_results": {"notes": ["The bands are r²SCAN's, corrected by a fit to HSE06's own levels at 39 k-points. Near the edges the fit misses a point that is left out of it by about 4 meV, on average.", "The bands have a gap of 1.28 eV, against a gap of 0.37 eV in r²SCAN with spin–orbit coupling.", "Within 0.3 eV of their bottom, the conduction bands have minima at Γ (one valley).", "The sums count the calculated bands' states within 1.2 eV of the band edges, with BoltzTraP2's limit on the Fermi function's argument (fd._FD_XMAX) set to 60. For the second set, our script finds the mean squared velocity at each energy in bins of 0.005 meV, on up to eight randomly shifted k-meshes.", "BoltzTraP2 interpolated the bands from 862 k-points that symmetry leaves distinct, and misses further points near the edges by about 1 meV. The crystal's lattice planes lie up to 9.3 Å apart, so each k-point near a band edge was put on a line of 12 across the zone, at right angles to those planes. As a check, the sums were repeated with lines of half as many, and with a Fourier series that is smoother from one line to the next, each time with other random shifts. That changes the given tables of Seebeck coefficients and conductivities by 5% or less, with a coefficient's size taken as at least 86 μV/K and at most 500. Any that it changes by over 5%, or doesn't give, is null, as is an axis's coefficient wherever its conductivity is. So is any mass or power factor that rests on one, or itself changes by over 10%, or whose best doping isn't settled.", "The undoped values hang on the gap, and the coefficient above all on the assumption that electrons and holes have the same relaxation time. At 600 and 900 K they hold only for a perfect crystal, since a real one's defects can outnumber so few carriers. At 300 K so few carriers cross the gap that they aren't given.", "A Seebeck coefficient is also null where the Fermi level would lie over 0.5 eV beyond the gap, which wasn't calculated."]}, "run_times": {"this_property": ["r²SCAN+SOC single point with band energies, 6 runs (16 atoms, 100 k-points): from 18 s (bands at 9 k-points) to 37 s (bands at 57 k-points) on 16 vCPUs (AMD EPYC), summing to 3.2 min.", "Gaussian-process model of a hybrid's correction to the bands, 3 runs: 1 to 2 s each on 4 vCPUs (AMD EPYC), summing to 5 s.", "HSE06+SOC single point with band energies, 5 runs (16 atoms, 25 k-points, bands at 6 k-points, light settings): 51 to 65 s each on 32 vCPUs (AMD EPYC), summing to 4.9 min.", "r²SCAN+SOC single point with band energies, 8 runs (16 atoms, 100 k-points, bands at 77 k-points): 47 s to 3.0 min each on 16 vCPUs (Intel Xeon), summing to 14 min.", "BoltzTraP2, band interpolation and Boltzmann transport, 3 runs (16 atoms, 8 bands): from 16 s to 28 s (both of those: 862 irreducible k-points) on 4 vCPUs (Intel Xeon), summing to 71 s.", "BoltzTraP2, band interpolation and search for valleys (16 atoms, 8 bands, 252 irreducible k-points): 3 s on 4 vCPUs (Intel Xeon).", "Together these used 7.3 vCPU-hours."]}}